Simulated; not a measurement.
{"film": "amorphous In–Ga–Zn oxide (In:Ga:Zn = 3:1:1)", "defect": "one H in an oxygen vacancy", "series": "Single H atoms in oxygen vacancies in amorphous In–Ga–Zn oxide (In:Ga:Zn = 3:1:1), from site to site", "method": "Plane-wave PAW DFT in our DFT code, at the one k-point (¼, ¼, ¼) and at the film's own fixed lattice. r²SCAN found the structures, with the middle of a smooth cutoff at 330 eV in the searches and then at 540 eV. HSE06, DD-PBE0 and HISS are single points at those structures, at 510 eV. DD-PBE0 has 1/ε∞ = 0.26 of exact exchange, by the film's calculated ε∞, and HISS is a double range-separated hybrid. An even number of electrons was relaxed without spin, and then tested for a lower magnetic state in r²SCAN, but in the hybrids only at saddles with a narrow gap. \"HSE06, relaxed\" is no single point, but has each structure converged again in HSE06. At each charge DFT relaxed starting structures about the site, and for a full shell that stayed there a learned potential proposed more. The lowest form at the site was taken, which needn't be the lowest in the cell. Where hops were searched, it then settled, step by step, into any lower minimum that it reaches with its electrons kept, either over less than 0.2 eV or, if that minimum is no hop away, by a way no higher than its lowest hop. Values are for the settled form unless they say otherwise. Only forms with the H on metal were searched, and a hydroxyl beside trapped electrons may lie lower. Further electrons count as the defect's if a metal within 4.2 Å of the H has a good share of them, so their trap may be a new bond beside it. Some starts at −1 moved metals or an O by 1 to 3 Å to make room for one, and how fast such a form arises is unknown. The learned potential followed up only the first round of those starts, and only where that gave a new or lower form. A hop moves an O or H by over 1.5 Å to another site, or changes what an H is bonded to. It keeps any trapped electrons at every minimum and saddle on its way, and in r²SCAN has a barrier back of at least 0.15 eV. Its barrier is r²SCAN's highest saddle over the start, with no zero-point energy or correction for images. Where it has several, those within 0.1 eV of that one were tested too, and some lower ones, as where its prefactor is large. Its rate adds the waiting time over any of them that lengthens the wait by a quarter or more in some method. An untested one may still be the slowest. A rate is along that one way, and counts no time in any minimum but the start. A hop's end may fall further. A single hop may be undone, so these aren't the activation energies of diffusion. Climbing-image nudged elastic bands (NEBs) ran towards the likeliest neighbouring minima. A saddle was sought at each hump, and any that converged was relaxed down both sides, until saddles, or NEBs with no hump, joined the two ends, or a few rounds had run. The lowest hops found are given, with each sort of end in turn. Rates are from harmonic transition-state theory with quantum modes and no thermal expansion, times Skodje and Truhlar's tunnelling factor for a parabolic barrier. A prefactor is one saddle's rate divided by exp(−barrier/kT), so it includes the zero-point energy, which the barrier leaves out. Every method's rate has r²SCAN's prefactor, in which any other mode within 15 cm⁻¹ of zero counts as 15. The modes are the whole cell's, at the lower cutoff. Structures and charges are r²SCAN's. In, Ga and Zn count as bonded to O within 2.65, 2.35 and 2.5 Å, and to H within 2.45, 2.2 and 2.25. A bond to O is broken or made if it passes that by 0.15 Å on both sides. Coordinates are in Å from the O, the vacant site, the H or the middle of two H.", "film's_making": "The film is modelled by 8 cubic, periodic and stoichiometric cells of 168 atoms, with no surface and no hydrogen of their own. A learned potential cooled each from a melt, at 10 K/ps from 1,900 to 700 K, at no pressure. r²SCAN relaxed the cells to zero pressure, though a cube keeps a shear stress of about 1 GPa, and aged them: it put a vacancy (neutral, and +2) or a proton at each O, or a hydride beside each metal atom, relaxed, undid that and relaxed again, and kept any form that was over 0.04 eV lower with no O–O or metal–metal bond. A wider search can still find lower ones. A sputtered or ALD film isn't made so, and its structure may differ.", "known_errors": "At 34 sites r²SCAN's search was repeated with twice the effort and another seed. Of their 50 lowest barriers, 37 stayed within 0.05 eV. The rest moved by a median of 24%, and three several-fold, mostly as the defect began in another form. At the full cutoff and with opposite finite differences, 12 hops' r²SCAN prefactors moved by 0.08 of a decade (root mean square; 20%), but the harmonic approximation itself wasn't tested. Converged again in cells eight times as large, in r²SCAN at the lower cutoff, 61 barriers moved by 0.10 eV (root mean square; 12% of their mean), and most where the defect rearranges the film widely. Nine more had saddles whose filled level lay over r²SCAN's conduction edge or within 0.3 eV of it, and at least four of those ionised. Even with their electrons kept at the defect, the nine fell by 25% on average (17% in HSE06 at those structures), and two by over 75%. At the same structures, 31 r²SCAN barriers differed in VASP by 0.05 eV (root mean square; 6%). Against the RPA at the same structures, 36 barriers of defects with H were on average 12% lower in r²SCAN, and 7 to 8% in HSE06 and DD-PBE0, while HISS's scattered by 12%. For 24 of bare vacancies, the root mean square difference was 5% in HSE06 and DD-PBE0, 10% in r²SCAN and 14% in HISS.", "lab_check": "We found no measured barrier or rate that is known to be this defect's, so these values are unchecked. Models of films' anneals and transistors' drift that were built on like calculations have missed their tests against measurements.", "cell": {"atoms": "In42 Ga14 Zn14 O98", "side_Å": 13.04, "film's_density_g/cm³": 6.27}, "site": "cell 6, site 71 (In2GaZn), an O that was chosen at random, apart from its cell's others", "charges": [{"charge": "+1", "start": {"vacant_O_site_in_the_perfect_film": {"its_metals_(and_how_many_O_each_has)": "Ga at 1.86 Å (4 O), Zn at 2.06 Å (5 O), In at 2.34 Å (6 O), In at 2.48 Å (5 O)", "Bader_charge_e": -1.3, "electron's_potential_energy_over_the_mean_at_O_eV": 0.23}, "hydrogen_is": "H on metal", "hydrogen": [{"nearest_O_Å": 2.339, "its_metals": "Ga at 1.59 Å (3 O), In at 2.32 Å (5 O)", "Bader_charge_e": -0.44}]}, "search": "36 relaxations at neighbouring places, 20 NEBs and 28 saddles", "ionising": "It can give electrons to the conduction band, as it becomes a hydroxyl. In r²SCAN the lowest such way found has its top 1.48 eV over the start. That is only an upper bound, and has no rate, since the band lies well over its true edge at this k-point.", "hops": [{"hop": "from H on metal to a hydroxyl", "saddles_on_the_way": 1, "H_moves_Å": [0.8], "film's_change": {"furthest_move": "O by 0.55 Å", "move_over_0.5_Å": "1 O", "bonds_broken": "1 In–O"}, "saddle": {"its_unstable_mode_moves_most": "H", "hydrogen": [{"nearest_O_Å": 1.289, "next_O_Å": 2.8, "between_those_O_Å": 2.87, "nearest_O's_metals": "Zn at 2.06 Å (4 O), In at 2.06 Å (4 O), In at 2.16 Å (5 O)", "Bader_charge_e": 0.09}], "atoms_within_3.5_Å_of_the_moving_H_xyz": "H 0.00 0.00 0.00; O 0.90 0.42 0.82; Ga -1.38 -0.13 -1.21; Zn -0.57 1.30 1.96; In -1.51 -1.79 0.99; In 2.37 1.25 -0.38; O -1.35 -0.31 2.44; In 2.01 -1.06 1.92; O 1.12 2.00 -1.91; O -0.76 -0.90 -2.78; O 0.47 -2.53 1.68; O -2.94 -0.80 -0.44; Zn 0.68 -2.40 -1.83; O -1.34 2.66 0.86; O -1.99 1.49 -1.94; O -0.85 -3.03 -0.61; In -0.89 3.06 -1.21", "imaginary_wavenumber_cm⁻¹": 1238}, "end": {"hydrogen_is": "a hydroxyl", "hydrogen": [{"nearest_O_Å": 1.014, "next_O_Å": 2.75, "between_those_O_Å": 2.85, "nearest_O's_metals": "In at 2.11 Å (5 O), Zn at 2.14 Å (4 O), In at 2.21 Å (5 O)", "Bader_charge_e": 0.45}], "trapped_electrons": {"of_the_highest_filled_level": "Ga with 3 O has 16% (and gains 0.67 e)"}}, "end_over_the_start_eV": {"r²SCAN": 0.47, "HSE06": 0.55, "DD-PBE0": 0.6, "HISS": 0.92, "HSE06, relaxed": 0.53}, "barrier_eV": {"r²SCAN": 0.65, "HSE06": 0.69, "DD-PBE0": 0.72, "HISS": 0.94, "HSE06, relaxed": 0.7}, "barrier's_range_across_methods": {"eV": 0.29, "percent_of_their_mean": 39}, "zero-point_change_eV": -0.11, "rates": {"100 °C": {"prefactor_THz": 820.0, "log10_of_the_rate_per_second": {"r²SCAN": 6.2, "HSE06": 5.6, "DD-PBE0": 5.2, "HISS": 2.3, "HSE06, relaxed": 5.5}, "range_in_decades": 3.9, "H's_rate_over_D's": 2.5}, "250 °C": {"prefactor_THz": 340.0, "log10_of_the_rate_per_second": {"r²SCAN": 8.3, "HSE06": 7.9, "DD-PBE0": 7.6, "HISS": 5.5, "HSE06, relaxed": 7.8}, "range_in_decades": 2.8, "H's_rate_over_D's": 2.0}, "400 °C": {"prefactor_THz": 220.0, "log10_of_the_rate_per_second": {"r²SCAN": 9.5, "HSE06": 9.2, "DD-PBE0": 8.9, "HISS": 7.3, "HSE06, relaxed": 9.1}, "range_in_decades": 2.2, "H's_rate_over_D's": 1.7}}, "notes": ["At the end, in r²SCAN, the highest filled level lies over the conduction edge or within 0.3 eV of it, so in a larger cell the band may take its electrons.", "In HISS there is little or no barrier back, so the end wouldn't last."]}, {"hop": "H moves among the metals", "saddles_on_the_way": 1, "H_moves_Å": [3.6], "film's_change": {"furthest_move": "Ga by 1.19 Å", "move_over_0.5_Å": "2 Ga and 4 O", "bonds_broken": "1 In–O and 1 Ga–O", "bonds_made": "1 Ga–O"}, "saddle": {"its_unstable_mode_moves_most": "H", "hydrogen": [{"nearest_O_Å": 2.135, "its_metals": "Ga at 1.57 Å (4 O)", "Bader_charge_e": -0.4}], "atoms_within_3.5_Å_of_the_moving_H_xyz": "H 0.00 0.00 0.00; Ga -0.50 1.48 -0.11; O 1.08 -1.30 1.31; Zn 0.35 -0.52 -2.19; O -1.14 -1.53 -1.35; O 0.63 1.39 -1.81; O -0.85 1.50 1.79; In -0.41 -2.49 0.39; Zn 2.63 -0.73 0.12; In 0.42 0.09 2.81; O -2.40 1.77 -0.43; O 2.01 -1.54 -1.65; O -0.18 3.33 -0.45", "imaginary_wavenumber_cm⁻¹": 134}, "end": {"hydrogen_is": "H on metal", "hydrogen": [{"nearest_O_Å": 2.358, "its_metals": "Ga at 1.74 Å (4 O), In at 2.14 Å (5 O)", "Bader_charge_e": -0.46}]}, "end_over_the_start_eV": {"r²SCAN": 0.93, "HSE06": 1.05, "DD-PBE0": 1.06, "HISS": 1.22}, "barrier_eV": {"r²SCAN": 1.4, "HSE06": 1.46, "DD-PBE0": 1.48, "HISS": 1.62, "HSE06, relaxed": 1.48}, "barrier's_range_across_methods": {"eV": 0.22, "percent_of_their_mean": 15}, "zero-point_change_eV": -0.03, "rates": {"100 °C": {"prefactor_THz": 6.7, "log10_of_the_rate_per_second": {"r²SCAN": -6.1, "HSE06": -6.9, "DD-PBE0": -7.1, "HISS": -9.1, "HSE06, relaxed": -7.2}, "range_in_decades": 3.0, "H's_rate_over_D's": 1.0}, "250 °C": {"prefactor_THz": 6.2, "log10_of_the_rate_per_second": {"r²SCAN": -0.7, "HSE06": -1.3, "DD-PBE0": -1.4, "HISS": -2.9, "HSE06, relaxed": -1.5}, "range_in_decades": 2.1, "H's_rate_over_D's": 1.1}, "400 °C": {"prefactor_THz": 6.0, "log10_of_the_rate_per_second": {"r²SCAN": 2.3, "HSE06": 1.8, "DD-PBE0": 1.7, "HISS": 0.6, "HSE06, relaxed": 1.7}, "range_in_decades": 1.7, "H's_rate_over_D's": 1.1}}, "notes": ["At the end, relaxing in HSE06 led to another structure, with a move of 1.9 Å, so that has no value."]}, {"hop": "from H on metal to a hydroxyl", "saddles_on_the_way": 1, "H_moves_Å": [3.23], "film's_change": {"furthest_move": "O by 1.20 Å", "move_over_0.5_Å": "6 O and 1 In", "bonds_broken": "2 In–O and 1 Ga–O", "bonds_made": "1 In–O"}, "saddle": {"its_unstable_mode_moves_most": "H", "hydrogen": [{"nearest_O_Å": 1.387, "next_O_Å": 2.69, "between_those_O_Å": 2.78, "nearest_O's_metals": "Zn at 1.90 Å (4 O), In at 2.09 Å (5 O), In at 2.21 Å (5 O)", "its_metals": "Ga at 1.84 Å (3 O), In at 2.02 Å (5 O)", "Bader_charge_e": 0.03}], "atoms_within_3.5_Å_of_the_moving_H_xyz": "H 0.00 0.00 0.00; O -0.01 0.10 1.38; Ga 0.05 -0.35 -1.81; In 0.96 -1.69 0.55; Zn 1.49 1.26 1.56; O 0.70 2.58 0.32; O -1.67 -0.89 -1.96; O 2.74 0.08 0.52; O -0.03 1.37 -2.66; O -2.48 1.79 -0.14; Ga -2.72 0.47 -1.42; O -0.32 -2.39 2.09; In -0.97 -0.64 3.08; O 1.25 -1.04 -3.06; O 1.20 -3.13 -1.00", "imaginary_wavenumber_cm⁻¹": 1359}, "end": {"hydrogen_is": "a hydroxyl", "hydrogen": [{"nearest_O_Å": 0.977, "next_O_Å": 1.98, "between_those_O_Å": 2.93, "nearest_O's_metals": "Zn at 1.93 Å (4 O), In at 2.08 Å (5 O), In at 2.59 Å (5 O)", "Bader_charge_e": 0.6}], "trapped_electrons": {"of_the_highest_filled_level": "In with 5 O has 17% (and gains 0.60 e), Ga with 3 O has 16% (and gains 0.49 e)", "closest_of_those_metals": "In–Ga at 2.60 Å, against 2.86 in the perfect film"}}, "end_over_the_start_eV": {"r²SCAN": -0.1, "HSE06": -0.17, "DD-PBE0": -0.15, "HISS": -0.05, "HSE06, relaxed": -0.14}, "barrier_eV": {"r²SCAN": 1.42, "HSE06": 1.5, "DD-PBE0": 1.52, "HISS": 1.75, "HSE06, relaxed": 1.52}, "barrier's_range_across_methods": {"eV": 0.33, "percent_of_their_mean": 21}, "zero-point_change_eV": -0.11, "rates": {"100 °C": {"prefactor_THz": 2300.0, "log10_of_the_rate_per_second": {"r²SCAN": -3.8, "HSE06": -4.9, "DD-PBE0": -5.2, "HISS": -8.2, "HSE06, relaxed": -5.2}, "range_in_decades": 4.5, "H's_rate_over_D's": 5.3}, "250 °C": {"prefactor_THz": 500.0, "log10_of_the_rate_per_second": {"r²SCAN": 1.1, "HSE06": 0.3, "DD-PBE0": 0.0, "HISS": -2.1, "HSE06, relaxed": 0.0}, "range_in_decades": 3.2, "H's_rate_over_D's": 2.4}, "400 °C": {"prefactor_THz": 290.0, "log10_of_the_rate_per_second": {"r²SCAN": 3.9, "HSE06": 3.2, "DD-PBE0": 3.1, "HISS": 1.4, "HSE06, relaxed": 3.1}, "range_in_decades": 2.5, "H's_rate_over_D's": 1.9}}}]}], "note_on_the_runs": "A run of rough relaxations has up to four, with the time of all and the steps of the longest.", "run_times": ["rough r²SCAN relaxations of a search, in our DFT code, 9 runs (168 atoms): 453 to 707 s each on 8 vCPUs (AMD EPYC, Intel Xeon).", "rough r²SCAN bands, with their saddles and descents, in our DFT code, 20 runs (168 atoms): 133 to 2,507 s each on 8 vCPUs (AMD EPYC, Intel Xeon).", "r²SCAN saddle search and single point, in our DFT code, 4 runs (168 atoms): 284 to 624 s each on 8 vCPUs (AMD EPYC).", "single points in HSE06, DD-PBE0, HISS, with the search for lower states, in our DFT code, 6 runs (168 atoms): 39 to 100 s each on one H200.", "HSE06 saddle search and single point, in our DFT code, 3 runs (168 atoms): 28 to 40 s each on one H200.", "r²SCAN relaxation and single point, in our DFT code, 3 runs (168 atoms): 238 to 375 s each on 8 vCPUs (AMD EPYC).", "HSE06 relaxation and single point, in our DFT code, 3 runs (168 atoms): 31 to 38 s each on one H200.", "the whole cell's rough r²SCAN force constants, by finite differences, in our DFT code, 4 runs (168 atoms): 160 to 217 s each on one H200."]}